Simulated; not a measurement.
{"material": "Fdd2 PtF₄(010) on P6₃/mmc Sc₂O₂S(0001)", "family": "junctions of semiconductors and insulators", "design": {"substrate": "Sc2O2S", "film": "PtF4", "fit": 1}, "method": "One abrupt interface between two stoichiometric slabs in vacuum, at 0 K, with the film strained to the substrate. Indices are on the axes of each space group's standard setting. Each crystal was relaxed beforehand in r²SCAN+rVV10 in VASP. The learned potential PET-MAD ranked its faces and endings, and with D3 chose the arrangement, and but for magnetic metals and some other magnets set the film's thinning and inner displacements and each slab's far face, which DFT holds as they are. r²SCAN+rVV10 in our DFT code (PAW, 480 eV, dipole correction) relaxed up to 6 Å on each side of the interface, and the same atoms of each slab alone, for up to three pairs of endings. The values are those of the pair with the highest work of separation less the cost of its two cuts, which is the potential's less what the bare slabs gain in DFT. Band edges are those of the unstrained bulk crystals in HSE06, plus any spin–orbit shift from r²SCAN in VASP, lined up by the atoms' potentials in each slab's middle, and followed to the interface along any field there.", "check_against_measurements": {"summary": "The valence offsets were compared with published measurements on 103 pairs, whatever face was measured, and the conduction offsets on 40, many of them derived from measured gaps. They were 0.91 and 0.93 eV off (root mean square). Half of the valence offsets were within 0.38 eV, but 19 missed by over 1 eV, and the worst by 3.9 eV. Sorted afterwards, those with a face that is said to be made neutral by a partly filled plane, or with a warning of a field, did no better than predicting no change, and those with a gap of over 6 eV were about 1.2 eV off. The work and the dipole are unchecked. About a fifth of the library was added after this comparison: most of its magnets, ordered alloys and semimetals, every crystal of over 24 atoms, and those with Pr, Nd or a noble gas.", "properties": {"valence offset": {"bar": "missed, with a mean error in a change of 0.92 eV, against a bar of 0.35 and 1.76 for predicting no change", "least_change_taken_as_resolved": "0.95 eV"}, "conduction offset": {"bar": "missed, with a mean error in a change of 0.70 eV, against a bar of 0.35 and 1.42 for predicting no change", "least_change_taken_as_resolved": "0.95 eV"}}}, "warnings": ["Nothing tests how far the two crystals would react in time, or whether this interface could be grown. Other faces, endings or oxygen contents can give very different values."], "caution": "Some of these results are doubtful; see the notes after them.", "substrate": {"formula": "Sc2O2S", "space_group": "P6_3/mmc", "lattice_lengths_A": [3.527, 3.527, 12.538], "face": "(0001)", "cells_in_the_ending": 1, "outer_planes_before_relaxing": "O, Sc at 0.5 Å, S at 2.3 Å", "on_the_relaxed_bare_face": "each element's outermost atom lies at a depth of 0.0 Å for O, 0.6 Å for Sc and 2.4 Å for S", "hse06_gap_eV": 3.24, "r2scan_rvv10_gap_without_spin_orbit_coupling_eV": 2.39, "spin_orbit_coupling_included": false, "bare_ionisation_energy_eV": 6.01, "bare_electron_affinity_eV": 2.77}, "film": {"formula": "PtF4", "space_group": "Fdd2", "lattice_lengths_A": [9.236, 9.595, 5.534], "face": "(010)", "cells_in_the_ending": 1, "outer_planes_before_relaxing": "F, F at 0.8 Å, Pt at 1.6 Å, F₂ at 2.4 Å (the cut goes through a plane of F₂, and leaves it partly filled, with F)", "on_the_relaxed_bare_face": "each element's outermost atom lies at a depth of 0.0 Å for F and 1.4 Å for Pt", "note": "The lattice lengths are the unstrained crystal's, and the bare levels the strained film's.", "hse06_gap_eV": 3.3, "r2scan_rvv10_gap_without_spin_orbit_coupling_eV": 1.82, "spin_orbit_coupling_included": true, "bare_ionisation_energy_eV": 11.72, "bare_electron_affinity_eV": 8.41}, "fit": "3 cells of PtF₄(010) on 7 of Sc₂O₂S(0001), with [103] along [5-4-10], in 75.4 Å² and 225 atoms; the film is strained by +1.1% and −2.6% in the plane and +0.6% along its normal", "values": {"valence_offset_eV": -1.95, "conduction_offset_eV": -1.89, "work_of_separation_J_per_m2": 0.8, "shortest_distance_across_A": 2.18, "interface_dipole_eV": 3.76, "alignment": "staggered (type II), with the lower conduction edge in PtF₄ and the higher valence edge in Sc₂O₂S"}, "standard_errors": {}, "definitions": {"valence_offset_eV": "The film's valence edge less the substrate's.", "conduction_offset_eV": "The film's conduction edge less the substrate's.", "work_of_separation_J_per_m2": "The energy to part the interface into two relaxed slabs, with the film still strained.", "shortest_distance_across_A": "The shortest distance between an atom of the substrate and one of the film.", "interface_dipole_eV": "How far joining raises the film's levels against the substrate's, from where a common vacuum level puts them."}, "search": ["the learned potential PET-MAD, with D3's dispersion, relaxed 32 placings, and has a work of separation of 1.16 J/m² for this one", "Sc₂O₂S ends, before relaxing and in one cell of its face, in O, Sc at 0.5 Å, S at 2.3 Å", "PtF₄ ends, before relaxing and in one cell of its face, in F, F at 0.8 Å, Pt at 1.6 Å, F₂ at 2.4 Å (the cut goes through a plane of F₂, and leaves it partly filled, with F)"], "other_endings": [], "bonding": "shortest distance across 2.18 Å (F–Sc, the film's atom first); contacts within 1.17 times their covalent radii and 0.7 Å of both atoms' shortest: F–Sc 8.0 per nm² at 2.18–2.45 Å", "structure": {"cell_A": [[-1.764, 9.164, 0.0], [-7.055, -6.11, 0.0], [0.0, 0.0, 51.84]], "symbols": "O Sc S Sc O O Sc S Sc O O Sc S Sc O O Sc S Sc O O Sc S Sc O O Sc S Sc O O Sc S Sc O O Sc S Sc O O Sc S Sc O O Sc S Sc O O Sc S Sc O O Sc S Sc O O Sc S Sc O O Sc S Sc O O Sc S Sc O O Sc S Sc O O Sc S Sc O O Sc S Sc O O Sc S Sc O O Sc S Sc O O Sc S Sc O F F Pt F F F F Pt F F F F Pt F F F F Pt F F F F Pt F F F F Pt F F F F Pt F F F F Pt F F F F Pt F F F F Pt F F F F Pt F F F F Pt F F F F Pt F F F F Pt F F F F Pt F F F F Pt F F F F Pt F F F F Pt F F F F Pt F F F F Pt F F F F Pt F F F F Pt F F F F Pt F F F F Pt F F", "substrate_atoms": 105, "positions_from_the_learned_potential_A": [[-5.29, -1.02, 6.77], [-3.53, -2.04, 7.35], [-5.3, -3.06, 9.13], [-3.53, -2.04, 10.92], [-5.3, -1.02, 11.43], [-3.53, -2.04, 13.06], [-5.29, -1.02, 13.59], [-5.29, -3.05, 15.38], [-5.29, -1.02, 17.17], [-3.53, -2.04, 17.7], [-5.3, -1.02, 19.3], [-3.53, -2.03, 19.87], [-5.29, -3.04, 21.59], [-3.51, -2.06, 23.54], [-5.25, -1.04, 23.91], [-7.06, 2.04, 6.77], [-5.3, 1.02, 7.35], [-7.06, -0.0, 9.13], [-5.29, 1.02, 10.92], [-7.06, 2.04, 11.43], [-5.29, 1.02, 13.06], [-7.05, 2.04, 13.59], [-7.05, -0.0, 15.38], [-7.05, 2.04, 17.17], [-5.29, 1.02, 17.7], [-7.06, 2.03, 19.3], [-5.29, 1.02, 19.87], [-7.05, -0.02, 21.61], [-5.36, 0.99, 23.55], [-7.13, 2.07, 23.74], [-3.53, 2.04, 6.77], [-1.77, 1.02, 7.35], [-3.53, -0.0, 9.13], [-1.77, 1.02, 10.92], [-3.53, 2.04, 11.43], [-1.76, 1.02, 13.06], [-3.53, 2.04, 13.59], [-3.53, -0.0, 15.38], [-3.53, 2.04, 17.17], [-1.76, 1.02, 17.7], [-3.52, 2.04, 19.3], [-1.77, 1.02, 19.87], [-3.53, -0.0, 21.61], [-1.77, 1.04, 23.54], [-3.62, 2.0, 23.92], [-5.29, 5.09, 6.77], [-3.53, 4.07, 7.35], [-5.3, 3.05, 9.13], [-3.53, 4.07, 10.92], [-5.3, 5.09, 11.43], [-3.53, 4.07, 13.06], [-5.29, 5.09, 13.59], [-5.29, 3.05, 15.38], [-5.29, 5.09, 17.17], [-3.53, 4.07, 17.7], [-5.29, 5.09, 19.3], [-3.53, 4.07, 19.87], [-5.29, 3.02, 21.56], [-3.51, 4.04, 23.55], [-5.23, 5.05, 23.65], [-7.06, -4.07, 6.77], [-7.06, 4.07, 7.35], [-0.0, -0.0, 9.13], [-7.06, 4.07, 10.92], [-7.06, -4.07, 11.43], [-7.05, 4.07, 13.06], [-7.05, -4.07, 13.59], [0.0, 0.0, 15.38], [-7.05, -4.07, 17.17], [-7.05, 4.07, 17.7], [-7.06, -4.07, 19.3], [-7.05, 4.08, 19.87], [-0.02, 0.03, 21.57], [-7.03, 4.08, 23.46], [-6.99, -4.04, 23.88], [-1.77, 5.09, 6.77], [-7.06, -2.04, 7.35], [-1.77, 3.05, 9.13], [-7.06, -2.04, 10.92], [-1.77, 5.09, 11.43], [-7.05, -2.04, 13.06], [-1.76, 5.09, 13.59], [-1.76, 3.05, 15.38], [-1.76, 5.09, 17.17], [-7.05, -2.04, 17.7], [-1.76, 5.09, 19.3], [-7.05, -2.04, 19.88], [-1.77, 3.05, 21.65], [-7.05, -2.01, 23.65], [-1.78, 5.15, 23.92], [-1.77, -1.02, 6.77], [-1.77, 7.13, 7.35], [-3.53, 6.11, 9.13], [-1.77, 7.13, 10.92], [-1.77, -1.02, 11.43], [-1.76, 7.13, 13.06], [-1.76, -1.02, 13.59], [-3.53, 6.11, 15.38], [-1.76, -1.02, 17.17], [-1.76, 7.13, 17.7], [-1.77, -1.01, 19.29], [-1.77, 7.13, 19.85], [-3.51, 6.12, 21.57], [-1.79, 7.14, 23.36], [-1.74, -1.0, 23.85], [-6.15, -3.95, 45.07], [-7.87, -1.66, 44.11], [-4.25, 0.04, 43.58], [-3.43, 3.73, 44.42], [-6.09, 0.87, 43.1], [-7.66, 2.99, 41.88], [-3.48, 1.61, 42.42], [-7.13, 1.1, 41.46], [-1.39, 0.33, 40.98], [-5.56, 1.9, 40.52], [-2.89, 2.51, 39.79], [-3.82, -0.03, 39.69], [-4.47, 1.53, 38.91], [-5.91, 0.64, 38.09], [-5.11, 3.27, 38.1], [-3.35, 1.24, 37.32], [-7.67, 2.68, 37.32], [-2.7, -0.5, 36.5], [-5.48, 2.04, 35.7], [-1.15, 0.5, 35.67], [-3.79, -0.02, 34.91], [-2.84, 2.55, 34.89], [-5.35, -1.01, 34.09], [-5.03, 3.19, 33.26], [-5.99, 0.73, 33.27], [-7.76, 2.76, 32.49], [-3.27, 1.15, 32.49], [-7.11, 1.03, 31.67], [-1.12, 0.5, 30.88], [-5.58, 2.06, 30.78], [-2.9, 2.45, 30.03], [-3.98, 0.01, 29.9], [-4.52, 1.66, 29.16], [-6.22, 1.03, 28.32], [-5.13, 3.43, 28.26], [-3.43, 1.31, 27.54], [-6.36, 3.72, 25.61], [-1.58, 0.46, 27.23], [-3.66, 4.28, 25.85], [-1.7, 1.53, 25.63], [-2.62, 6.23, 45.07], [-2.58, -0.65, 44.11], [-6.01, -5.06, 43.58], [-5.19, -1.36, 44.42], [-0.79, 1.89, 43.1], [-2.37, 4.0, 41.88], [-5.24, -3.48, 42.42], [-1.84, 2.12, 41.46], [-4.91, 4.4, 40.98], [-7.32, -3.19, 40.52], [-4.65, -2.59, 39.79], [-7.35, 4.04, 39.69], [-6.23, -3.56, 38.91], [-0.62, 1.66, 38.09], [-6.88, -1.82, 38.1], [-5.12, -3.86, 37.32], [-2.38, 3.69, 37.32], [-6.23, 3.57, 36.5], [-7.24, -3.05, 35.7], [-4.67, 4.57, 35.67], [-7.31, 4.05, 34.91], [-4.6, -2.54, 34.89], [-0.06, 0.01, 34.09], [-6.79, -1.91, 33.26], [-0.7, 1.74, 33.27], [-2.47, 3.78, 32.49], [-5.03, -3.94, 32.49], [-1.82, 2.04, 31.67], [-4.71, 4.56, 30.83], [-7.3, -3.08, 30.86], [-4.67, -2.62, 30.06], [-7.48, 3.97, 29.75], [-6.27, -3.47, 29.21], [-0.84, 2.07, 28.24], [-6.92, -1.64, 28.67], [-5.3, -3.76, 27.52], [-7.18, -1.93, 25.89], [-5.28, 4.81, 26.8], [-4.89, -0.93, 26.93], [-3.79, -2.79, 25.66], [-4.38, 1.14, 45.07], [-6.11, 3.43, 44.11], [-2.48, 5.13, 43.58], [-8.72, 2.71, 44.42], [-4.32, 5.96, 43.1], [-4.13, -1.09, 41.88], [-1.71, 6.7, 42.42], [-3.61, -2.98, 41.46], [-6.68, -0.69, 40.98], [-3.8, 6.99, 40.52], [-8.18, 1.49, 39.79], [-2.06, 5.06, 39.69], [-2.7, 6.63, 38.91], [-4.14, 5.73, 38.09], [-1.58, -0.8, 38.1], [-1.59, 6.33, 37.32], [-4.15, -1.4, 37.32], [-0.94, 4.59, 36.5], [-3.71, 7.13, 35.7], [-6.44, -0.52, 35.67], [-2.02, 5.07, 34.91], [-8.13, 1.53, 34.89], [-3.59, 4.08, 34.09], [-1.5, -0.89, 33.26], [-4.23, 5.82, 33.27], [-4.24, -1.31, 32.49], [-1.5, 6.24, 32.49], [-3.58, -3.05, 31.67], [-6.45, -0.54, 30.87], [-3.75, 7.02, 30.77], [-8.21, 1.37, 30.05], [-2.25, 4.82, 29.58], [-2.7, 6.59, 29.11], [-4.36, 5.99, 28.16], [-1.49, -0.66, 28.82], [-1.64, 6.22, 27.41], [-2.39, -1.0, 26.37], [-6.71, -0.47, 27.1], [-8.7, 2.84, 26.73], [-6.48, 0.75, 25.63]], "relaxed_positions_A": [[-5.29, -1.02, 6.77], [-3.53, -2.04, 7.35], [-5.3, -3.06, 9.13], [-3.53, -2.04, 10.92], [-5.3, -1.02, 11.43], [-3.53, -2.04, 13.06], [-5.29, -1.02, 13.59], [-5.29, -3.05, 15.38], [-5.29, -1.02, 17.17], [-3.53, -2.04, 17.7], [-5.29, -1.02, 19.31], [-3.53, -2.03, 19.85], [-5.27, -3.05, 21.63], [-3.51, -2.06, 23.63], [-5.25, -1.03, 24.0], [-7.06, 2.04, 6.77], [-5.3, 1.02, 7.35], [-7.06, -0.0, 9.13], [-5.29, 1.02, 10.92], [-7.06, 2.04, 11.43], [-5.29, 1.02, 13.06], [-7.05, 2.04, 13.59], [-7.05, 0.0, 15.38], [-7.05, 2.04, 17.17], [-5.29, 1.02, 17.7], [-7.05, 2.03, 19.31], [-5.29, 1.02, 19.84], [-7.03, -0.04, 21.65], [-5.34, 1.0, 23.6], [-7.12, 2.05, 23.81], [-3.53, 2.04, 6.77], [-1.77, 1.02, 7.35], [-3.53, -0.0, 9.13], [-1.77, 1.02, 10.92], [-3.53, 2.04, 11.43], [-1.76, 1.02, 13.06], [-3.53, 2.04, 13.59], [-3.53, 0.0, 15.38], [-3.53, 2.04, 17.17], [-1.76, 1.02, 17.7], [-3.52, 2.03, 19.32], [-1.76, 1.02, 19.85], [-3.51, -0.01, 21.66], [-1.76, 1.04, 23.64], [-3.61, 2.0, 24.01], [-5.29, 5.09, 6.77], [-3.53, 4.07, 7.35], [-5.3, 3.05, 9.13], [-3.53, 4.07, 10.92], [-5.3, 5.09, 11.43], [-3.53, 4.07, 13.06], [-5.29, 5.09, 13.59], [-5.29, 3.05, 15.38], [-5.29, 5.09, 17.17], [-3.53, 4.07, 17.7], [-5.29, 5.09, 19.31], [-3.53, 4.07, 19.85], [-5.27, 3.01, 21.61], [-3.51, 4.05, 23.65], [-5.22, 5.06, 23.76], [-7.06, -4.07, 6.77], [-7.06, 4.07, 7.35], [-0.0, -0.0, 9.13], [-7.06, 4.07, 10.92], [-7.06, -4.07, 11.43], [-7.05, 4.07, 13.06], [-7.05, -4.07, 13.59], [0.0, 0.0, 15.38], [-7.05, -4.07, 17.17], [-7.05, 4.07, 17.7], [-7.06, -4.07, 19.32], [-7.05, 4.08, 19.84], [-0.0, 0.01, 21.61], [-7.02, 4.07, 23.54], [-6.98, -4.05, 23.96], [-1.77, 5.09, 6.77], [-7.06, -2.04, 7.35], [-1.77, 3.05, 9.13], [-7.06, -2.04, 10.92], [-1.77, 5.09, 11.43], [-7.05, -2.04, 13.06], [-1.76, 5.09, 13.59], [-1.76, 3.05, 15.38], [-1.76, 5.09, 17.17], [-7.05, -2.04, 17.7], [-1.76, 5.08, 19.32], [-7.05, -2.04, 19.85], [-1.76, 3.04, 21.69], [-7.04, -2.01, 23.75], [-1.78, 5.14, 24.01], [-1.77, -1.02, 6.77], [-1.77, 7.13, 7.35], [-3.53, 6.11, 9.13], [-1.77, 7.13, 10.92], [-1.77, -1.02, 11.43], [-1.76, 7.13, 13.06], [-1.76, -1.02, 13.59], [-3.53, 6.11, 15.38], [-1.76, -1.02, 17.17], [-1.76, 7.13, 17.7], [-1.76, -1.01, 19.31], [-1.77, 7.13, 19.83], [-3.49, 6.11, 21.6], [-1.78, 7.13, 23.44], [-1.72, -1.01, 23.94], [-6.16, -3.91, 45.11], [-7.89, -1.62, 44.14], [-4.26, 0.08, 43.62], [-3.45, 3.77, 44.45], [-6.1, 0.91, 43.14], [-7.68, 3.03, 41.92], [-3.49, 1.65, 42.45], [-7.15, 1.14, 41.5], [-1.4, 0.37, 41.02], [-5.58, 1.94, 40.56], [-2.91, 2.55, 39.83], [-3.84, 0.01, 39.73], [-4.49, 1.58, 38.95], [-5.93, 0.68, 38.13], [-5.13, 3.31, 38.13], [-3.37, 1.28, 37.36], [-7.69, 2.72, 37.35], [-2.72, -0.46, 36.54], [-5.49, 2.08, 35.74], [-1.16, 0.54, 35.71], [-3.8, 0.02, 34.95], [-2.85, 2.59, 34.93], [-5.37, -0.97, 34.12], [-5.04, 3.23, 33.3], [-6.01, 0.77, 33.31], [-7.78, 2.8, 32.53], [-3.28, 1.19, 32.53], [-7.13, 1.07, 31.71], [-1.12, 0.55, 30.91], [-5.63, 2.12, 30.81], [-2.91, 2.49, 30.09], [-4.0, 0.07, 29.95], [-4.57, 1.69, 29.18], [-6.34, 1.04, 28.36], [-5.21, 3.42, 28.27], [-3.47, 1.35, 27.57], [-6.44, 3.71, 25.65], [-1.63, 0.5, 27.32], [-3.73, 4.3, 25.96], [-1.66, 1.58, 25.74], [-2.64, 6.28, 45.11], [-2.6, -0.6, 44.14], [-6.03, -5.01, 43.62], [-5.21, -1.32, 44.45], [-0.81, 1.93, 43.14], [-2.39, 4.05, 41.92], [-5.26, -3.44, 42.45], [-1.86, 2.16, 41.5], [-4.93, 4.44, 41.02], [-7.34, -3.15, 40.56], [-4.67, -2.54, 39.83], [-7.37, 4.09, 39.73], [-6.25, -3.52, 38.95], [-0.64, 1.7, 38.13], [-6.89, -1.78, 38.13], [-5.13, -3.81, 37.36], [-2.4, 3.73, 37.35], [-6.25, 3.61, 36.54], [-7.26, -3.01, 35.74], [-4.69, 4.61, 35.71], [-7.33, 4.09, 34.95], [-4.62, -2.5, 34.93], [-0.08, 0.05, 34.12], [-6.81, -1.86, 33.3], [-0.72, 1.79, 33.31], [-2.49, 3.82, 32.53], [-5.05, -3.9, 32.53], [-1.84, 2.09, 31.71], [-4.72, 4.62, 30.85], [-7.31, -3.04, 30.93], [-4.67, -2.6, 30.09], [-7.47, 4.02, 29.82], [-6.3, -3.45, 29.28], [-0.92, 2.09, 28.35], [-6.99, -1.65, 28.75], [-5.38, -3.72, 27.55], [-7.18, -1.95, 25.98], [-5.37, 4.84, 26.84], [-4.95, -0.9, 27.11], [-3.88, -2.75, 25.75], [-4.4, 1.18, 45.11], [-6.13, 3.47, 44.14], [-2.5, 5.17, 43.62], [-8.74, 2.75, 44.45], [-4.34, 6.01, 43.14], [-4.15, -1.05, 41.92], [-1.73, 6.75, 42.45], [-3.62, -2.93, 41.5], [-6.69, -0.65, 41.02], [-3.81, 7.04, 40.56], [-8.2, 1.53, 39.83], [-2.07, 5.1, 39.73], [-2.72, 6.67, 38.95], [-4.16, 5.77, 38.13], [-1.6, -0.76, 38.13], [-1.61, 6.37, 37.36], [-4.16, -1.36, 37.35], [-0.96, 4.63, 36.54], [-3.73, 7.17, 35.74], [-6.45, -0.48, 35.71], [-2.04, 5.11, 34.95], [-8.14, 1.57, 34.93], [-3.6, 4.12, 34.12], [-1.52, -0.85, 33.3], [-4.25, 5.86, 33.31], [-4.25, -1.27, 32.53], [-1.52, 6.28, 32.53], [-3.6, -3.01, 31.71], [-6.46, -0.48, 30.9], [-3.79, 7.07, 30.84], [-8.22, 1.43, 30.13], [-2.27, 4.87, 29.65], [-2.75, 6.62, 29.16], [-4.44, 6.01, 28.17], [-1.62, -0.66, 28.89], [-1.69, 6.19, 27.42], [-2.45, -0.94, 26.44], [-6.78, -0.47, 27.18], [-8.73, 2.87, 26.95], [-6.58, 0.72, 25.71]], "largest_force_eV_per_A": 0.053}, "notes_on_the_results": {"warnings": ["The slab of Sc₂O₂S carries a field, by which its levels are put 0.16 eV higher at the interface than in its middle. The values are less sure for that.", "Alone, the slab of PtF₄ has states deep in its gap, as a face that isn't fully reconstructed does. Its bare levels, the dipole and the work may therefore be far from a real surface's, and so may the line-up where the crystals hardly bond.", "The joined cell has next to no gap in r²SCAN, so the offsets depend on how the states there are filled.", "The joined cell has rearranged, moving an atom of F in PtF₄ by 3.3 Å, and another search could end elsewhere.", "Alone, the slab of PtF₄ has rearranged, moving an atom of F by 1.9 Å, much as in the joined cell. Its bare levels are that slab's, and the work is measured against it."]}, "run_times": ["structure search with the learned potential PET-MAD and D3 (225 atoms): 1,202 s on 16 vCPUs (Intel Xeon).", "r²SCAN+rVV10 potentials and edges of a bulk crystal in our DFT code, 2 runs (10 atoms): 7 to 12 s each on 16 vCPUs (AMD EPYC, Intel Xeon).", "HSE06 band edges of a bulk crystal in our DFT code, 2 runs (10 atoms): 10 to 19 s each on 16 vCPUs (AMD EPYC).", "r²SCAN+rVV10 relaxation of a slab in our DFT code, 3 runs (105 to 225 atoms): 38 to 1,276 s each on 16 vCPUs (AMD EPYC).", "r²SCAN+rVV10 single point of a slab in our DFT code (225 atoms): 1,203 s on 60 vCPUs (AMD EPYC).", "r²SCAN+rVV10 single point of a slab in our DFT code, 2 runs (105 to 120 atoms): 140 to 230 s each on 16 vCPUs (Intel Xeon)."]}